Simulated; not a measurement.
{"material": "amorphous Ge₃₆Si₁₄Te₅₀", "family": "chalcogenide glasses", "design": {"Ge": 36, "As": 0, "Sb": 0, "Si": 14, "Ga": 0, "chalcogens": {"Te": 100}}, "nominal_atomic_percent": {"Ge": 36, "Si": 14, "Te": 50.0}, "method": "One small cell of this glass, which a learned potential quenched from the melt. r²SCAN-D3 in the DFT code relaxed the atoms without spin, in a cell whose volume the potential had set, and HSE06 was run on the result. A gap lies between a cell's highest filled and lowest empty levels at Γ. The gap without tail states leaves about four orbitals per hundred atoms out of each band. The formation energy is from the elements' crystals, with no correction. The quench is many orders of magnitude faster than any real melt's, and the glass has no hydrogen or pores, so a deposited film may be denser or lighter. This composition may crystallise or unmix when it is really melted. In tests r²SCAN-D3 lowered the potential's resting cells by 20 to 75 meV/atom, so the potential's structures are approximate.", "check_against_measurements": "None of these values has been checked against measurements.", "atoms_in_the_cell": {"Ge": 28, "Si": 11, "Te": 39}, "shows_crystalline_order": false, "formation_energy_ev_per_atom": 0.062, "r2scan_gap_ev": 0.498, "r2scan_gap_without_tail_states_ev": 0.996, "hse06_gap_ev": 0.691, "hse06_gap_without_tail_states_ev": 1.3, "relaxation": {"converged": true, "steps": 10, "energy_change_ev": -1.935, "largest_force_left_ev_per_angstrom": 0.04}, "structure_from_the_learned_potential": {"cubic_cell_side_angstrom": 13.566, "positions_angstrom": {"Ge": [[5.429, 4.156, 13.298], [7.785, 11.136, 5.379], [12.56, 5.742, 4.202], [9.691, 13.271, 2.353], [10.324, 1.926, 11.071], [12.516, 4.973, 8.697], [1.598, 6.086, 0.865], [1.279, 2.698, 10.793], [12.894, 2.53, 1.754], [1.133, 2.152, 13.457], [6.887, 1.003, 4.978], [8.425, 1.314, 0.861], [6.154, 11.106, 13.563], [6.867, 5.274, 5.02], [9.063, 5.955, 6.201], [6.565, 1.317, 7.49], [11.981, 0.035, 11.192], [10.837, 10.828, 13.406], [12.078, 0.117, 1.869], [10.212, 8.089, 10.234], [7.181, 3.477, 1.375], [10.486, 4.251, 7.423], [1.879, 0.059, 3.539], [0.368, 2.393, 6.377], [6.276, 9.178, 6.061], [3.473, 12.528, 5.115], [8.391, 7.406, 0.059], [2.348, 7.565, 2.823]], "Si": [[1.231, 12.059, 13.187], [5.994, 6.474, 8.589], [0.629, 8.777, 12.056], [4.792, 12.002, 8.401], [4.379, 9.863, 7.416], [0.484, 0.491, 10.05], [6.782, 5.535, 10.614], [9.181, 11.504, 11.769], [1.669, 9.88, 0.278], [1.826, 12.28, 10.926], [12.521, 12.581, 13.334]], "Te": [[4.355, 12.447, 10.871], [9.455, 0.443, 4.834], [9.501, 2.016, 8.3], [10.576, 2.736, 0.224], [11.679, 3.371, 5.161], [5.864, 3.205, 10.911], [9.291, 5.53, 10.821], [1.415, 4.132, 8.086], [2.453, 10.231, 5.862], [2.713, 0.1, 0.895], [8.005, 0.213, 11.985], [1.355, 6.368, 5.06], [7.951, 7.906, 7.744], [5.793, 6.724, 12.675], [7.431, 9.409, 1.837], [5.464, 7.42, 4.319], [5.853, 3.076, 3.627], [3.77, 0.507, 7.288], [12.665, 5.445, 1.539], [12.425, 7.537, 8.709], [0.416, 9.356, 2.375], [4.068, 9.359, 0.721], [3.961, 7.939, 9.013], [13.436, 0.081, 7.615], [3.007, 3.842, 0.906], [9.994, 10.543, 2.373], [5.813, 12.344, 3.841], [0.965, 10.115, 9.908], [8.682, 5.499, 2.035], [1.846, 2.573, 4.196], [1.735, 6.562, 11.822], [5.409, 4.516, 7.134], [7.375, 9.805, 11.441], [10.647, 7.443, 4.743], [11.712, 8.4, 12.699], [12.454, 3.938, 11.098], [10.754, 11.72, 9.816], [7.295, 12.243, 7.96], [13.098, 12.638, 4.033]]}}, "structure_relaxed_by_dft": {"cubic_cell_side_angstrom": 13.566, "positions_angstrom": {"Ge": [[5.234, 4.402, 13.526], [7.752, 10.98, 5.345], [12.482, 5.837, 4.157], [9.676, 12.982, 2.195], [10.248, 2.1, 11.112], [12.543, 4.805, 8.796], [1.375, 6.256, 1.046], [1.368, 2.684, 10.923], [12.606, 2.486, 1.893], [0.892, 2.234, 13.549], [7.068, 1.019, 5.114], [8.338, 1.118, 0.828], [6.259, 11.189, 13.46], [6.982, 5.188, 4.903], [8.989, 5.955, 6.394], [6.868, 1.387, 7.73], [11.875, 0.094, 11.123], [10.954, 10.728, 13.205], [12.025, 0.084, 1.785], [10.41, 8.122, 10.088], [7.178, 3.49, 1.332], [10.511, 4.14, 7.453], [1.823, 0.014, 3.581], [0.303, 2.367, 6.254], [6.157, 9.114, 5.984], [3.505, 12.356, 4.964], [8.412, 7.346, 0.182], [2.367, 7.776, 2.85]], "Si": [[1.217, 12.138, 13.061], [6.016, 6.465, 8.684], [0.83, 8.824, 11.973], [4.825, 11.897, 8.332], [4.333, 9.715, 7.437], [0.418, 0.557, 10.032], [6.832, 5.69, 10.744], [9.2, 11.393, 11.659], [1.751, 10.031, 0.225], [1.832, 12.384, 10.797], [12.496, 12.58, 13.245]], "Te": [[4.387, 12.606, 10.753], [9.602, 0.366, 4.656], [9.662, 1.695, 8.057], [10.416, 2.829, 0.317], [11.588, 3.463, 5.051], [5.675, 3.461, 11.061], [9.354, 5.535, 10.742], [1.341, 4.048, 7.965], [2.507, 10.039, 5.701], [2.546, 0.22, 0.962], [8.073, 0.123, 11.862], [1.352, 6.322, 4.884], [7.8, 8.075, 7.82], [5.863, 6.945, 12.782], [7.473, 9.446, 1.814], [5.26, 7.203, 4.461], [5.826, 2.909, 3.613], [3.723, 0.273, 7.121], [12.346, 5.803, 1.55], [12.61, 7.368, 8.674], [0.448, 9.662, 2.319], [4.154, 9.826, 1.079], [3.91, 7.851, 9.08], [13.268, 0.183, 7.601], [2.687, 3.924, 1.099], [10.247, 10.169, 2.132], [5.992, 12.454, 3.855], [1.096, 10.134, 9.827], [8.522, 5.595, 2.266], [2.149, 2.46, 4.364], [1.745, 6.509, 11.973], [5.799, 4.347, 7.331], [7.314, 9.795, 11.318], [10.613, 7.479, 4.985], [11.848, 8.344, 12.482], [12.521, 3.918, 11.25], [10.833, 11.582, 9.771], [7.351, 12.102, 7.917], [12.997, 12.757, 4.097]]}}, "run_times": ["a learned potential's quench at 0.5 K/ps in LAMMPS, 4 melts to a run, 4 runs (400 atoms): 4,768 to 4,791 s each on 4 vCPUs (Intel Xeon).", "a learned potential's quench of 6 small cells in LAMMPS (80 atoms): 169 s on 4 vCPUs (AMD EPYC).", "r²SCAN-D3 relaxation, 6 runs (78 to 80 atoms): 110 to 391 s each on 16 vCPUs (Intel Xeon).", "r²SCAN-D3 single point, 6 runs (78 to 80 atoms): 12 to 37 s each on 16 vCPUs (Intel Xeon).", "HSE06 single point, 6 runs (78 to 80 atoms): 42 to 131 s each on 16 vCPUs (Intel Xeon)."]}